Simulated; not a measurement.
{"formula": "Eu2AtBr3", "space_group": "P6_3mc", "property": "orbital make-up of the electronic states", "method": {"name": "r²SCAN+rVV10, with Löwdin's projections of the states", "program": "our DFT code", "known_error": "In our tests on 61 crystals, our DFT code and VASP agreed within 0.05 eV on a centre and 1 point on a share nine times in ten, but another choice of orbitals often changes a share by 10 to 60% of itself, and typically moves a centre by 0.1 eV, or by 0.3 for an early metal's d and 0.7 for a metal's p."}, "notes": ["Our DFT code projects the states on free atoms' orbitals, made orthogonal by Löwdin's method, and our own script averages over energy, so counts and shares are approximate.", "A shell's centre is the mean energy of the middle 80% of its filled states, over all its element's atoms, and its marks are the means around their 10% and 90% points. Its count includes its share of the bonds, so a formally empty shell has one too.", "Energies are from the valence-band top, and states are counted down to −12 eV, or −17 for Eu 5d, At 6p and Br 4p. A shell may have gaps between its marks, so its centre is a mean and needn't be a level. Weight in a distant band can pull a mark far out, and the centre too.", "The shares of the highest filled and the lowest empty state are means over any states that are degenerate with them. Those within 0.3 eV can differ, since a flatter band nearby can outweigh that state.", "The rest of the states lies in shells that aren't named, such as most elements' outer s, or in no orbital, as between the atoms. Most metals' empty p shells aren't projected on, so their neighbours' counts and shares take in part of that weight.", "The d shell of Eu is wide enough to take in part of the neighbours' states, so its weight in the filled states can be too high.", "These states are calculated without spin–orbit coupling, which would split At 6p, Br 4p and Eu 4f.", "The remaining notes are on the crystal's structure and ground state.", "Nearly all the compounds of At from which the hull is built are copies of like elements' compounds, so a missing competing phase is likelier than usual.", "r²SCAN can make the volume of a compound of divalent Eu 5% too small. Spin–orbit coupling, left out unless a result names it, is strong in At. In our r²SCAN tests it raised four astatides' formation energies by 0.2 eV per At atom, lowered KAtF₄'s by as much, and narrowed the astatides' gaps by up to 0.9 eV.", "r²SCAN puts europium's filled 4f states too high, so the real gap may be much wider than r²SCAN's.", "With spin–orbit coupling a gap in r²SCAN+rVV10 is usually too narrow, so it needn't be nearer the real one than the gap without.", "r²SCAN+rVV10 can choose the wrong magnetic order, or give one to a crystal that really has none."], "caution": "The crystal's structure or ground state is in some doubt; see the notes after the results.", "values": {"filled_shells": {"Eu 5d": {"electrons_per_atom": 1.2, "centre_eV": null, "lower_mark_eV": null, "upper_mark_eV": -3.2}, "Eu 4f": {"electrons_per_atom": 7.0, "centre_eV": -0.18, "lower_mark_eV": -0.3, "upper_mark_eV": -0.1}, "At 6p": {"electrons_per_atom": 5.2, "centre_eV": -3.32, "lower_mark_eV": -4.4, "upper_mark_eV": -2.8}, "Br 4p": {"electrons_per_atom": 5.4, "centre_eV": -4.74, "lower_mark_eV": -5.5, "upper_mark_eV": -4.0}}, "shares_within_0.3_eV_of_the_valence_band_top_percent": {"Eu 4f": 99}, "shares_within_0.3_eV_of_the_conduction_band_bottom_percent": {"Eu 5d": 82, "Br 4p": 5, "At 6p": 2, "Eu 4f": 1, "the rest": 10}, "shares_of_the_highest_filled_state_percent": {"Eu 4f": 95, "At 6p": 3, "Br 4p": 1}, "shares_of_the_lowest_empty_state_percent": {"Eu 5d": 85, "Br 4p": 5, "At 6p": 1, "the rest": 9}, "other_spins_edge_below_the_valence_band_top_eV": 2.46, "other_spins_edge_above_the_conduction_band_bottom_eV": 0.5, "top_and_bottom_have_opposite_spins": false}, "structure": {"cell": {"a": 4.537, "c": 25.394}, "sites": [["Eu", "2b", "1/3", "2/3", 0], ["Eu", "2b", "1/3", "2/3", 0.2668], ["At", "2b", "1/3", "2/3", 0.5802], ["Br", "2a", 0, 0, 0.2069], ["Br", "2a", 0, 0, 0.4414], ["Br", "2b", "1/3", "2/3", 0.8276]], "relaxed_in": "r²SCAN+rVV10", "starting_structure": "a guess, made by putting other elements into another crystal's structure, with its cell estimated from like compounds, by learned potentials and a fit to DFT's volumes"}, "ground_state": {"method": "r²SCAN+rVV10", "program": "our DFT code", "energy_above_hull_meV_per_atom": 62, "magnetic_order": "ferromagnetic", "kind_of_order_is_decided_in_this_method": false}, "notes_on_the_results": {"notes": ["Part of Eu 5d lies far down, among the s bands, which pull its lower mark down to −16.6 eV, and can pull its centre too, which comes out at −6.16 eV, so neither is given as a value.", "The remaining notes are on the crystal's structure and ground state.", "The magnetic order is undecided, since the lowest states are too close to rank with confidence.", "The gap depends on the order: in r²SCAN+rVV10 and on the same k-points, another state, with opposed spins and no net moment, has a gap that is 0.05 eV wider."]}, "run_times": {"this_property": ["Our DFT code, r²SCAN+rVV10 single point with density of states (12 atoms, 147 k-points, 588-point k-mesh for the density of states, spin-polarised): 2.0 min on 16 vCPUs (Intel Xeon)."]}}